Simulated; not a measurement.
{"formula": "RaSiAs2", "space_group": "I-42d", "property": "orbital make-up of the electronic states", "method": {"name": "r²SCAN+rVV10, with Löwdin's projections of the states", "program": "our DFT code", "known_error": "In our tests on 61 crystals, our DFT code and VASP agreed within 0.05 eV on a centre and 1 point on a share nine times in ten, but another choice of orbitals often changes a share by 10 to 60% of itself, and typically moves a centre by 0.1 eV, or by 0.3 for an early metal's d and 0.7 for a metal's p."}, "notes": ["Our DFT code projects the states on free atoms' orbitals, made orthogonal by Löwdin's method, and our own script averages over energy, so counts and shares are approximate.", "A shell's centre is the mean energy of the middle 80% of its filled states, over all its element's atoms, and its marks are the means around their 10% and 90% points. Its count includes its share of the bonds, so a formally empty shell has one too.", "Energies are from the valence-band top, and states are counted down to −17 eV. A shell may have gaps between its marks, so its centre is a mean and needn't be a level. Weight in a distant band can pull a mark far out, and the centre too.", "The shares of the highest filled and the lowest empty state are means over any states that are degenerate with them. Those within 0.3 eV can differ, since a flatter band nearby can outweigh that state.", "The rest of the states lies in shells that aren't named, such as most elements' outer s, or in no orbital, as between the atoms. Most metals' empty p shells aren't projected on, so their neighbours' counts and shares take in part of that weight.", "The empty d shell of Ra is projected on for the shares, and not for the counts.", "The d shell of Ra is wide enough to take in part of the neighbours' states, so its weight in the filled states can be too high.", "The values leave out spin–orbit coupling.", "The remaining notes are on the crystal's structure and ground state.", "Nearly all the compounds of Ra from which the hull is built are copies of like elements' compounds, so a missing competing phase is likelier than usual."], "caution": "The crystal's structure or ground state is in some doubt; see the notes after the results.", "structure": {"cell": {"a": 7.439, "c": 8.077}, "sites": [["Ra", "4a", 0, 0, 0], ["Si", "4b", 0, 0, 0.5], ["As", "8d", 0.3552, 0.25, 0.125]], "relaxed_in": "r²SCAN+rVV10", "starting_structure": "a guess, made by putting other elements into another crystal's structure, with its cell estimated from like compounds, by learned potentials and a fit to DFT's volumes"}, "values": {"filled_shells": {"Si 3p": {"electrons_per_atom": 2.5, "centre_eV": null, "lower_mark_eV": null, "upper_mark_eV": -2.0}, "As 4s": {"electrons_per_atom": 1.7, "centre_eV": -10.68, "lower_mark_eV": -13.1, "upper_mark_eV": -4.8}, "As 4p": {"electrons_per_atom": 4.1, "centre_eV": -2.61, "lower_mark_eV": -6.7, "upper_mark_eV": -1.0}}, "shares_within_0.3_eV_of_the_valence_band_top_percent": {"As 4p": 89, "Ra 6d": 3, "Si 3p": 1, "As 4s": 1, "the rest": 5}, "shares_within_0.3_eV_of_the_conduction_band_bottom_percent": {"Ra 6d": 37, "Si 3p": 21, "As 4p": 19, "As 4s": 5, "the rest": 18}, "shares_of_the_highest_filled_state_percent": {"As 4p": 93, "Ra 6d": 3, "Si 3p": 1, "the rest": 3}, "shares_of_the_lowest_empty_state_percent": {"Ra 6d": 37, "Si 3p": 31, "As 4p": 19, "As 4s": 5, "the rest": 8}}, "ground_state": {"method": "r²SCAN+rVV10", "program": "our DFT code", "energy_above_hull_meV_per_atom": 8, "magnetic_order": "none"}, "notes_on_the_results": {"notes": ["Part of Si 3p lies far down, among the s bands, which pull its lower mark down to −11.4 eV, and can pull its centre too, which comes out at −5.23 eV, so neither is given as a value.", "The remaining notes are on the crystal's structure and ground state.", "At its size, the gap in r²SCAN+rVV10 is typically 20 to 40% too narrow, by our tests, and can be under half the real one."]}, "run_times": {"this_property": ["Our DFT code, r²SCAN+rVV10 single point with density of states, 2 runs (8 atoms, 6×6×6 k-mesh, 11×11×11 k-mesh for the density of states): 39 to 54 s each on 16 vCPUs (Intel Xeon).", "Of these, the runs added for the analysis of the shells (methods run: r²SCAN+rVV10) used 10 vCPU-minutes.", "Of these, the runs added for the analysis of the band edges (methods run: r²SCAN+rVV10) used 14 vCPU-minutes.", "A calculation may also rest on runs that weren't added for it."]}}